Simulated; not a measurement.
{"title": "Ordered monolayers of R–SH (R = pentafluorophenyl) on bare Cu(100)", "method": "Plane-wave PAW DFT in VASP 6.6.1, at 0 K with no vibrations. rev-vdW-DF2 relaxed the structures, and r²SCAN+rVV10, optB88-vdW and BEEF-vdW are single points on those. The three vdW-DFs use VASP's recommended PAW datasets at 500 eV, and r²SCAN+rVV10 harder ones at 600 eV. The single points have real-space projectors, a dipole correction and on a metal a finer mesh of k-points than the relaxations. Smearing is Gaussian, of 0.15 eV on a metal and otherwise 0.03, and energies are extrapolated to none. At each density, rigid molecules with extended chains were packed from random starts, the learned potential PET-MAD-S with D3 relaxed and varied the best of those, and DFT relaxed the lowest few. The free molecule is the lowest of up to four conformers, with its chain extended.", "known_errors": "This kind of calculation missed our marks against measured monolayers, each of which was compared at its measured density, or else at the one with the lowest energy per molecule. For 33 layers the change of work function was off by 0.5 to 0.6 eV (69 to 87%, by the functional), mostly too negative, which is about as poor as guessing one value. Only 8 of those were measured from a clean face, and there rev-vdW-DF2 was off by 0.4 eV (56%). The tilts of 22 were off by 23° (109%), mostly too large. The thicknesses of 13 were off by 18%, and the densities of 18 by 19%, both mostly too small. The energies are unchecked. A second, harder search of 55 random layers found a packing over 0.1 eV lower for 3 of them, by up to 0.3 eV (16%). It moved their changes of work function, which depend strongly on the packing, by about 0.14 eV (12%) on average, and by up to 1.6 eV. Finer k-points moved 16 layers' energies by at most 0.02 eV (0.3% on average). The layer is a perfect crystal with at most three molecules in its cell, on a flat face. So small a cell can space the heads unevenly, which overstates a layer's crowding. A real layer has disordered chains, domains and pinholes, and may rebuild the face, as thiolates do on Cu, Ag and Au by binding adatoms. The search started from the stated form of the head, with acidic protons free to move, so another form may be lower. No barrier to forming the layer, or to its falling apart, was calculated. The energies leave out the entropy that a gas loses on binding, and any solvent, so they don't by themselves say which density forms. ", "face": {"name": "bare Cu(100)", "made": "The slab was cut from the bulk crystal, with 4 atomic layers. The lowest 2 are held at the bulk's places. It keeps the lattice constants of r²SCAN+rVV10, and was relaxed again in each layer's own cell."}, "molecule": {"formula": "C₆HF₅S", "smiles": "Sc1c(F)c(F)c(F)c(F)c1F", "R": "pentafluorophenyl"}, "equation": "R–SH → RS* + ½ H₂", "notation": "* marks what is on the face, and a negative energy is downhill from the clean face and the gas. A tilt is from the face's normal, and the thickness runs from the clean face's highest atom to each molecule's highest, both other than H, and is averaged over the cell's molecules. The change of work function is that of the vacuum level over the face, against that under the slab.", "layers": [{"molecules_per_nm²": 3.94, "area_per_molecule_Å²": 25.4, "molecules_in_the_cell": 2, "k_points": "8×4", "energy_of_the_equation_per_molecule_eV": {"rev-vdW-DF2": -1.78, "r²SCAN+rVV10": -2.18, "optB88-vdW": -1.93, "BEEF-vdW": -1.47}, "energy_per_area_in_rev-vdW-DF2_eV_per_nm²": -7.0, "change_of_work_function_eV": {"rev-vdW-DF2": 0.38, "r²SCAN+rVV10": 0.3, "optB88-vdW": 0.44, "BEEF-vdW": 0.6}, "work_function_of_the_clean_slab_eV": {"rev-vdW-DF2": 4.84, "r²SCAN+rVV10": 4.69, "optB88-vdW": 4.86, "BEEF-vdW": 4.77}, "tilt_of_each_tail_degrees": [3, 3], "thickness_Å": 7.4, "each_molecule's_bonds_to_the_face_Å": ["S–Cu 2.33, S–Cu 2.34, S–Cu 2.34, S–Cu 2.35", "S–Cu 2.33, S–Cu 2.34, S–Cu 2.34, S–Cu 2.35"], "packings_relaxed_with_the_potential": 74, "DFT's_other_packings_above_it_eV_per_molecule": [0.02, 0.03]}, {"molecules_per_nm²": 3.16, "area_per_molecule_Å²": 31.7, "molecules_in_the_cell": 2, "k_points": "4×7", "energy_of_the_equation_per_molecule_eV": {"rev-vdW-DF2": -1.68, "r²SCAN+rVV10": -2.09, "optB88-vdW": -1.79, "BEEF-vdW": -1.35}, "energy_per_area_in_rev-vdW-DF2_eV_per_nm²": -5.3, "change_of_work_function_eV": {"rev-vdW-DF2": 0.31, "r²SCAN+rVV10": 0.24, "optB88-vdW": 0.35, "BEEF-vdW": 0.51}, "work_function_of_the_clean_slab_eV": {"rev-vdW-DF2": 4.8, "r²SCAN+rVV10": 4.65, "optB88-vdW": 4.82, "BEEF-vdW": 4.73}, "tilt_of_each_tail_degrees": [9, 6], "thickness_Å": 7.4, "each_molecule's_bonds_to_the_face_Å": ["S–Cu 2.32, S–Cu 2.34, S–Cu 2.34, S–Cu 2.38", "S–Cu 2.34, S–Cu 2.34, S–Cu 2.35, S–Cu 2.35"], "packings_relaxed_with_the_potential": 76, "DFT's_other_packings_above_it_eV_per_molecule": [0.0, 0.01]}, {"molecules_per_nm²": 2.63, "area_per_molecule_Å²": 38.0, "molecules_in_the_cell": 1, "k_points": "8×6", "energy_of_the_equation_per_molecule_eV": {"rev-vdW-DF2": -1.62, "r²SCAN+rVV10": -2.04, "optB88-vdW": -1.68, "BEEF-vdW": -1.24}, "energy_per_area_in_rev-vdW-DF2_eV_per_nm²": -4.3, "change_of_work_function_eV": {"rev-vdW-DF2": 0.25, "r²SCAN+rVV10": 0.18, "optB88-vdW": 0.29, "BEEF-vdW": 0.44}, "work_function_of_the_clean_slab_eV": {"rev-vdW-DF2": 4.81, "r²SCAN+rVV10": 4.66, "optB88-vdW": 4.83, "BEEF-vdW": 4.74}, "tilt_of_each_tail_degrees": [4], "thickness_Å": 7.4, "each_molecule's_bonds_to_the_face_Å": ["S–Cu 2.32, S–Cu 2.32, S–Cu 2.33, S–Cu 2.34"], "packings_relaxed_with_the_potential": 56, "DFT's_other_packings_above_it_eV_per_molecule": [0.01, 0.03]}], "between_the_densities": {"molecules_per_nm²_with_the_lowest_energy_per_molecule": {"rev-vdW-DF2": 3.94, "r²SCAN+rVV10": 3.94, "optB88-vdW": 3.94, "BEEF-vdW": 3.94}, "one_density_is_within_0.05_eV_of_the_lowest_in_every_method": true, "energy_of_each_added_molecule_eV": {"from 2.63 to 3.16 per nm²": {"rev-vdW-DF2": -2.0, "r²SCAN+rVV10": -2.3, "optB88-vdW": -2.4, "BEEF-vdW": -1.9}, "from 3.16 to 3.94 per nm²": {"rev-vdW-DF2": -2.2, "r²SCAN+rVV10": -2.5, "optB88-vdW": -2.5, "BEEF-vdW": -1.9}}, "note": "An added molecule's energy is a small difference between two layers, which magnifies their errors several times."}, "structure_of_one_layer": {"molecules_per_nm²": 3.94, "cell_Å": [[5.035, 0.0, 0.0], [0.0, 10.07, 0.0], [0.0, 0.0, 30.0]], "atoms_Å": ["Cu 1.26 1.26 1.00 held", "Cu 2.52 2.52 2.78 held", "Cu 3.78 3.78 4.64", "Cu -0.03 5.06 6.45", "Cu 1.26 3.78 1.00 held", "Cu 2.52 5.04 2.78 held", "Cu 3.77 6.28 4.65", "Cu 0.01 7.52 6.46", "Cu 1.26 6.29 1.00 held", "Cu 2.52 7.55 2.78 held", "Cu 3.78 8.81 4.58", "Cu 0.03 0.03 6.45", "Cu 1.26 8.81 1.00 held", "Cu 2.52 0.00 2.78 held", "Cu 3.78 1.27 4.65", "Cu -0.01 2.48 6.46", "Cu 3.78 1.26 1.00 held", "Cu 0.00 2.52 2.78 held", "Cu 1.26 3.78 4.58", "Cu 2.53 5.07 6.46", "Cu 3.78 3.78 1.00 held", "Cu 0.00 5.04 2.78 held", "Cu 1.25 6.31 4.65", "Cu 2.49 7.53 6.45", "Cu 3.78 6.29 1.00 held", "Cu 0.00 7.55 2.78 held", "Cu 1.26 8.81 4.64", "Cu 2.50 0.04 6.46", "Cu 3.78 8.81 1.00 held", "Cu 0.00 0.00 2.78 held", "Cu 1.26 1.25 4.65", "Cu 2.55 2.49 6.45", "S 1.26 3.79 7.93", "C 1.25 3.87 9.70", "C 0.33 3.14 10.45", "F -0.60 2.36 9.83", "C 0.31 3.19 11.84", "F -0.60 2.48 12.54", "C 1.24 3.99 12.52", "F 1.23 4.04 13.86", "C 2.17 4.72 11.79", "F 3.08 5.49 12.43", "C 2.18 4.66 10.40", "F 3.10 5.38 9.72", "S 3.77 8.82 7.93", "C 3.78 8.91 9.70", "C 4.71 8.19 10.45", "F 5.64 7.41 9.84", "C 4.73 8.25 11.84", "F 5.64 7.55 12.55", "C 3.79 9.05 12.51", "F 3.80 9.11 13.85", "C 2.85 9.77 11.78", "F 1.95 10.54 12.42", "C 2.85 9.70 10.39", "F 1.92 10.42 9.71"]}, "run_times": ["rev-vdW-DF2 relaxation of a molecule in VASP, with the learned potential PET-MAD-S choosing the steps (13 atoms): 239 s on 32 vCPUs (AMD EPYC).", "single points of a molecule in VASP, in rev-vdW-DF2, optB88-vdW, BEEF-vdW (13 atoms): 351 s on 32 vCPUs (AMD EPYC).", "single points of a molecule in VASP, in r²SCAN+rVV10 (13 atoms): 213 s on 32 vCPUs (AMD EPYC).", "rev-vdW-DF2 relaxation of a molecule in VASP, with the learned potential PET-MAD-S choosing the steps (2 atoms): 160 s on 8 vCPUs (AMD EPYC).", "single points of a molecule in VASP, in rev-vdW-DF2, optB88-vdW, BEEF-vdW (2 atoms): 206 s on 8 vCPUs (AMD EPYC).", "single points of a molecule in VASP, in r²SCAN+rVV10 (2 atoms): 183 s on 8 vCPUs (AMD EPYC).", "search over packings with the learned potential PET-MAD-S and D3, 2 runs (56 to 64 atoms): 273 to 307 s each on 32 vCPUs (AMD EPYC).", "rev-vdW-DF2 relaxation in VASP, with the learned potential PET-MAD-S choosing the steps, 6 runs (56 to 64 atoms): 1,200 to 2,541 s each on 32 vCPUs (AMD EPYC).", "rev-vdW-DF2 relaxation in VASP, with the learned potential PET-MAD-S choosing the steps, 15 runs (24 to 40 atoms): 678 to 1,742 s each on 16 vCPUs (AMD EPYC, Intel Xeon).", "single points in VASP, in rev-vdW-DF2, optB88-vdW, BEEF-vdW, 6 runs (56 to 64 atoms): 1,607 to 2,227 s each on 32 vCPUs (AMD EPYC).", "single points in VASP, in rev-vdW-DF2, optB88-vdW, BEEF-vdW, 12 runs (24 to 40 atoms): 1,392 to 3,294 s each on 16 vCPUs (AMD EPYC, Intel Xeon).", "single points in VASP, in r²SCAN+rVV10, 6 runs (24 to 64 atoms): 797 to 2,078 s each on 32 vCPUs (AMD EPYC, Intel Xeon).", "single points in VASP, in rev-vdW-DF2, with spin, 2 runs (56 to 64 atoms): 509 to 994 s each on 32 vCPUs (AMD EPYC, Intel Xeon).", "search over packings with the learned potential PET-MAD-S and D3 (36 atoms): 135 s on 16 vCPUs (AMD EPYC).", "single points in VASP, in rev-vdW-DF2, with spin (36 atoms): 584 s on 16 vCPUs (Intel Xeon)."]}